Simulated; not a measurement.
{"material": "Fm-3m CaSe(100) on I-42d CuInSe₂(110)", "family": "junctions of semiconductors and insulators", "design": {"substrate": "CuInSe2", "film": "CaSe", "fit": 1}, "method": "One abrupt interface between two stoichiometric slabs in vacuum, at 0 K, with the film strained to the substrate. Indices are on the axes of each space group's standard setting. Each crystal was relaxed beforehand in r²SCAN+rVV10 in VASP. The learned potential PET-MAD ranked its faces and endings, and with D3 chose the arrangement, and but for magnetic metals and some other magnets set the film's thinning and inner displacements and each slab's far face, which DFT holds as they are. r²SCAN+rVV10 in our DFT code (PAW, 480 eV, dipole correction) relaxed up to 6 Å on each side of the interface, and the same atoms of each slab alone, for up to three pairs of endings. The values are those of the pair with the highest work of separation less the cost of its two cuts, which is the potential's less what the bare slabs gain in DFT. Band edges are those of the unstrained bulk crystals in HSE06, plus any spin–orbit shift from r²SCAN in VASP, lined up by the atoms' potentials in each slab's middle, and followed to the interface along any field there.", "check_against_measurements": {"summary": "The valence offsets were compared with published measurements on 103 pairs, whatever face was measured, and the conduction offsets on 40, many of them derived from measured gaps. They were 0.91 and 0.93 eV off (root mean square). Half of the valence offsets were within 0.38 eV, but 19 missed by over 1 eV, and the worst by 3.9 eV. Sorted afterwards, those with a face that is said to be made neutral by a partly filled plane, or with a warning of a field, did no better than predicting no change, and those with a gap of over 6 eV were about 1.2 eV off. The work and the dipole are unchecked. About a fifth of the library was added after this comparison: most of its magnets, ordered alloys and semimetals, every crystal of over 24 atoms, and those with Pr, Nd or a noble gas.", "properties": {"valence offset": {"bar": "missed, with a mean error in a change of 0.92 eV, against a bar of 0.35 and 1.76 for predicting no change", "least_change_taken_as_resolved": "0.95 eV"}, "conduction offset": {"bar": "missed, with a mean error in a change of 0.70 eV, against a bar of 0.35 and 1.42 for predicting no change", "least_change_taken_as_resolved": "0.95 eV"}}}, "known_limit": "Our DFT code often warns that a k-mesh, which is shifted off Γ, lacks the crystal's symmetry. For 107 bulk crystals with that warning, the HSE06 gaps were within 0.1 eV of VASP's. Its effect on the slabs is untested.", "warnings": ["Nothing tests how far the two crystals would react in time, or whether this interface could be grown. Other faces, endings or oxygen contents can give very different values."], "caution": "Some of these results are doubtful; see the notes after them.", "substrate": {"formula": "CuInSe2", "space_group": "I-42d", "lattice_lengths_A": [5.786, 5.786, 11.613], "face": "(110)", "cells_in_the_ending": 1, "outer_planes_before_relaxing": "CuInSe₂, CuInSe₂ at 2.2 Å", "on_the_relaxed_bare_face": "each element's outermost atom lies at a depth of 0.0 Å for Se, 0.9 Å for In and 0.9 Å for Cu", "hse06_gap_eV": 0.74, "r2scan_rvv10_gap_without_spin_orbit_coupling_eV": 0.03, "spin_orbit_coupling_included": true, "bare_ionisation_energy_eV": 5.55, "bare_electron_affinity_eV": 4.81}, "film": {"formula": "CaSe", "space_group": "Fm-3m", "lattice_lengths_A": [5.92, 5.92, 5.92], "face": "(100)", "cells_in_the_ending": 1, "outer_planes_before_relaxing": "CaSe, CaSe at 3.0 Å", "on_the_relaxed_bare_face": "each element's outermost atom lies at a depth of 0.0 Å for Se and 0.1 Å for Ca", "note": "The lattice lengths are the unstrained crystal's, and the bare levels the strained film's.", "hse06_gap_eV": 2.85, "r2scan_rvv10_gap_without_spin_orbit_coupling_eV": 2.46, "spin_orbit_coupling_included": true, "bare_ionisation_energy_eV": 5.04, "bare_electron_affinity_eV": 2.19}, "fit": "8 cells of CaSe(100) on 3 of CuInSe₂(110), with [010] along [001], in 142.5 Å² and 244 atoms; the film is strained by +3.7% and −1.9% in the plane and −0.1% along its normal", "values": {"valence_offset_eV": -0.38, "conduction_offset_eV": 1.72, "work_of_separation_J_per_m2": 0.34, "shortest_distance_across_A": 2.77, "interface_dipole_eV": -0.89, "alignment": "straddling (type I), with the lower conduction edge in CuInSe₂ and the higher valence edge in CuInSe₂"}, "standard_errors": {}, "definitions": {"valence_offset_eV": "The film's valence edge less the substrate's.", "conduction_offset_eV": "The film's conduction edge less the substrate's.", "work_of_separation_J_per_m2": "The energy to part the interface into two relaxed slabs, with the film still strained.", "shortest_distance_across_A": "The shortest distance between an atom of the substrate and one of the film.", "interface_dipole_eV": "How far joining raises the film's levels against the substrate's, from where a common vacuum level puts them."}, "search": ["the learned potential PET-MAD, with D3's dispersion, relaxed 32 placings, and has a work of separation of 0.36 J/m² for this one", "CuInSe₂ ends, before relaxing and in one cell of its face, in CuInSe₂, CuInSe₂ at 2.2 Å", "CaSe ends, before relaxing and in one cell of its face, in CaSe, CaSe at 3.0 Å"], "other_endings": [], "bonding": "shortest distance across 2.77 Å (Se–In, the film's atom first); contacts within 1.17 times their covalent radii and 0.7 Å of both atoms' shortest: Se–In 1.4 per nm² at 2.77 Å, Ca–Se 4.2 per nm² at 3.15–3.43 Å, Ca–Cu 0.7 per nm² at 3.52 Å", "structure": {"cell_A": [[-9.493, 6.689, 0.0], [-2.323, -13.378, 0.0], [0.0, 0.0, 56.0]], "symbols": "Se Cu In Se Se Cu In Se Se Cu In Se Se Cu In Se Se Cu In Se Se Cu In Se Se Cu In Se Se Cu In Se Se Cu In Se Se Cu In Se Se Cu In Se Se Cu In Se Se Cu In Se Se Cu In Se Se Cu In Se Se Cu In Se Se Cu In Se Se Cu In Se Se Cu In Se Se Cu In Se Se Cu In Se Se Cu In Se Se Cu In Se Se Cu In Se Se Cu In Se Se Cu In Se Se Cu In Se Se Cu In Se Se Cu In Se Se Cu In Se Se Cu In Se Se Cu In Se Se Cu In Se Ca Se Ca Se Ca Se Ca Se Ca Se Ca Se Ca Se Ca Se Ca Se Ca Se Ca Se Ca Se Ca Se Ca Se Ca Se Ca Se Ca Se Ca Se Ca Se Ca Se Ca Se Ca Se Ca Se Ca Se Ca Se Ca Se Ca Se Ca Se Ca Se Ca Se Ca Se Ca Se Ca Se Ca Se Ca Se Ca Se Ca Se Ca Se Ca Se Ca Se Ca Se Ca Se Ca Se Ca Se Ca Se Ca Se Ca Se Ca Se Ca Se Ca Se Ca Se Ca Se Ca Se Ca Se Ca Se Ca Se", "substrate_atoms": 132, "positions_from_the_learned_potential_A": [[-9.49, 4.08, 7.46], [-2.05, -3.61, 8.18], [-6.62, -0.17, 8.16], [-2.16, -5.76, 7.29], [-3.52, -2.35, 9.5], [-1.4, -6.56, 9.4], [-8.29, 3.27, 9.6], [-8.47, 0.69, 9.73], [-2.43, -5.93, 11.5], [-4.72, -6.69, 11.61], [-2.35, -3.31, 11.62], [-9.41, 4.27, 11.76], [-8.22, 0.94, 13.55], [-5.91, -3.34, 13.67], [-1.16, -6.69, 13.67], [-3.61, -2.61, 13.8], [-9.56, 4.08, 15.59], [-2.36, -3.34, 15.72], [-4.71, -6.69, 15.72], [-2.28, -5.75, 15.84], [-3.47, -2.41, 17.64], [-1.16, -6.69, 17.76], [-8.3, 3.34, 17.76], [-8.36, 0.74, 17.89], [-2.42, -5.95, 19.69], [-4.71, -6.69, 19.81], [-2.36, -3.34, 19.81], [-9.41, 4.28, 19.93], [-8.22, 0.94, 21.73], [-5.91, -3.34, 21.86], [-1.16, -6.69, 21.86], [-3.61, -2.61, 21.98], [-9.52, 4.09, 23.76], [-2.29, -3.4, 23.87], [-4.75, -6.71, 23.9], [-2.3, -5.79, 24.02], [-3.5, -2.37, 25.67], [-1.23, -6.51, 26.08], [-8.13, 3.31, 25.82], [-8.32, 0.71, 26.09], [-2.43, -6.04, 28.08], [-4.53, -6.76, 27.39], [-1.95, -3.76, 27.14], [-9.35, 4.23, 27.93], [-4.71, -9.3, 7.46], [-4.44, 3.07, 8.18], [-11.33, -6.86, 8.16], [-4.55, 0.93, 7.29], [-8.23, -9.04, 9.5], [-3.79, 0.13, 9.4], [-3.51, -10.11, 9.6], [-1.37, 0.69, 9.73], [-4.82, 0.76, 11.5], [-7.11, -0.01, 11.61], [-7.07, -10.0, 11.62], [-4.62, -9.11, 11.76], [-3.44, -12.44, 13.55], [-8.3, 3.34, 13.67], [-3.55, 0.0, 13.67], [-6.0, 4.08, 13.8], [-4.78, -9.3, 15.59], [-4.75, 3.34, 15.72], [-7.1, 0.0, 15.72], [-4.67, 0.94, 15.84], [-8.19, -9.1, 17.64], [-3.55, 0.0, 17.76], [-3.52, -10.03, 17.76], [-1.26, 0.74, 17.89], [-4.81, 0.74, 19.69], [-7.1, 0.0, 19.81], [-4.75, 3.34, 19.81], [-4.63, -9.1, 19.93], [-3.44, -12.44, 21.73], [-8.3, 3.34, 21.86], [-3.55, 0.0, 21.86], [-6.0, 4.08, 21.98], [-4.77, -9.31, 23.78], [-7.09, -9.96, 23.97], [-7.12, -0.03, 23.88], [-4.73, 0.98, 23.98], [-8.1, -9.08, 25.99], [-3.7, 0.03, 25.9], [-3.54, -9.97, 26.0], [-1.4, 0.79, 25.98], [-4.51, 0.47, 28.05], [-6.62, -0.28, 27.41], [-4.74, 3.01, 28.07], [-4.8, -9.01, 28.06], [-7.1, -2.61, 7.46], [-9.15, -3.61, 8.18], [-4.23, -6.86, 8.16], [-9.26, -5.76, 7.29], [-10.62, -2.35, 9.5], [-8.51, -6.56, 9.4], [-5.9, -3.42, 9.6], [-6.08, -6.0, 9.73], [-9.53, -5.93, 11.5], [-0.01, -0.01, 11.61], [-9.46, -3.31, 11.62], [-7.02, -2.42, 11.76], [-5.83, -5.75, 13.55], [-3.52, -10.03, 13.67], [-8.26, -6.69, 13.67], [-10.72, -2.61, 13.8], [-7.17, -2.61, 15.59], [-9.46, -3.34, 15.72], [0.0, 0.0, 15.72], [-9.38, -5.75, 15.84], [-10.58, -2.41, 17.64], [-8.26, -6.69, 17.76], [-5.91, -3.34, 17.76], [-5.97, -5.95, 17.89], [-9.52, -5.95, 19.69], [0.0, 0.0, 19.81], [-9.46, -3.34, 19.81], [-7.02, -2.41, 19.93], [-5.83, -5.75, 21.73], [-3.52, -10.03, 21.86], [-8.26, -6.69, 21.86], [-10.72, -2.61, 21.98], [-7.25, -2.62, 23.72], [-9.57, -3.32, 24.01], [-2.34, -13.35, 23.9], [-9.4, -5.75, 24.04], [-10.61, -2.29, 25.93], [-8.57, -6.69, 26.12], [-5.91, -3.38, 25.8], [-6.17, -5.94, 25.96], [-9.64, -5.86, 28.09], [-9.25, 6.5, 27.32], [-9.36, -3.31, 28.01], [-6.87, -2.56, 28.04], [-7.8, 4.03, 48.6], [-9.57, 1.53, 48.71], [-9.57, 1.53, 45.75], [-7.81, 4.03, 45.71], [-7.8, 4.04, 42.78], [-9.57, 1.53, 42.78], [-9.57, 1.53, 39.82], [-7.8, 4.04, 39.82], [-7.8, 4.04, 36.86], [-9.57, 1.53, 36.86], [-9.55, 1.52, 33.88], [-7.81, 4.02, 33.91], [-7.9, 4.1, 30.97], [-9.5, 1.51, 30.97], [-2.45, -3.49, 48.6], [-4.22, -6.0, 48.71], [-4.22, -6.0, 45.75], [-2.45, -3.49, 45.71], [-2.45, -3.49, 42.78], [-4.22, -6.0, 42.78], [-4.22, -6.0, 39.82], [-2.45, -3.49, 39.82], [-2.45, -3.49, 36.86], [-4.22, -6.0, 36.86], [-4.24, -5.98, 33.94], [-2.44, -3.5, 33.95], [-2.44, -3.55, 31.08], [-4.28, -5.95, 31.06], [-3.06, 0.69, 48.6], [-4.83, -1.82, 48.71], [-4.82, -1.81, 45.75], [-3.06, 0.69, 45.71], [-3.06, 0.69, 42.78], [-4.83, -1.82, 42.78], [-4.83, -1.82, 39.82], [-3.06, 0.69, 39.82], [-3.06, 0.69, 36.86], [-4.83, -1.82, 36.86], [-4.83, -1.82, 33.89], [-3.11, 0.7, 33.89], [-3.08, 0.67, 30.91], [-4.79, -1.87, 31.0], [-7.2, -0.15, 48.6], [-8.97, -2.66, 48.71], [-8.96, -2.65, 45.75], [-7.2, -0.15, 45.71], [-7.2, -0.14, 42.78], [-8.97, -2.65, 42.78], [-8.97, -2.65, 39.82], [-7.2, -0.14, 39.82], [-7.2, -0.14, 36.86], [-8.97, -2.65, 36.86], [-9.01, -2.67, 33.91], [-7.19, -0.15, 33.83], [-7.13, -0.16, 30.82], [-9.14, -2.67, 30.7], [-1.85, -7.67, 48.6], [-3.61, -10.18, 48.71], [-3.61, -10.18, 45.75], [-1.85, -7.67, 45.71], [-1.85, -7.67, 42.78], [-3.61, -10.18, 42.78], [-3.61, -10.18, 39.82], [-1.85, -7.67, 39.82], [-1.85, -7.67, 36.86], [-3.61, -10.18, 36.86], [-3.59, -10.21, 33.91], [-1.84, -7.66, 33.9], [-1.94, -7.59, 30.95], [-3.55, -10.26, 31.07], [-6.59, -4.33, 48.6], [-8.36, -6.84, 48.71], [-8.36, -6.83, 45.75], [-6.6, -4.33, 45.71], [-6.59, -4.32, 42.78], [-8.36, -6.83, 42.78], [-8.36, -6.83, 39.82], [-6.59, -4.32, 39.82], [-6.59, -4.32, 36.86], [-8.36, -6.83, 36.86], [-8.34, -6.84, 33.93], [-6.63, -4.29, 33.9], [-6.61, -4.33, 30.94], [-8.27, -6.9, 31.1], [-10.73, -5.16, 48.6], [-0.68, -0.98, 48.71], [-0.68, -0.98, 45.75], [-10.74, -5.16, 45.71], [-10.73, -5.16, 42.78], [-0.68, -0.98, 42.78], [-0.68, -0.98, 39.82], [-10.73, -5.16, 39.82], [-10.73, -5.16, 36.86], [-0.68, -0.98, 36.86], [-0.7, -0.97, 33.91], [-10.7, -5.17, 33.93], [-10.75, -5.33, 30.96], [-0.76, -0.99, 31.02], [-5.99, -8.51, 48.6], [-5.43, 2.36, 48.71], [-5.43, 2.37, 45.75], [-5.99, -8.51, 45.71], [-5.99, -8.51, 42.78], [-5.43, 2.36, 42.78], [-5.43, 2.36, 39.82], [-5.99, -8.51, 39.82], [-5.99, -8.51, 36.86], [-5.43, 2.36, 36.86], [-5.42, 2.41, 33.91], [-5.96, -8.53, 33.97], [-5.84, -8.43, 31.08], [-5.42, 2.6, 30.75]], "relaxed_positions_A": [[-9.49, 4.08, 7.46], [-2.05, -3.61, 8.18], [-6.62, -0.17, 8.16], [-2.16, -5.76, 7.29], [-3.52, -2.35, 9.5], [-1.4, -6.56, 9.4], [-8.29, 3.27, 9.6], [-8.47, 0.69, 9.73], [-2.43, -5.93, 11.5], [-4.72, -6.69, 11.61], [-2.35, -3.31, 11.62], [-9.41, 4.27, 11.76], [-8.22, 0.94, 13.55], [-5.91, -3.34, 13.67], [-1.16, -6.69, 13.67], [-3.61, -2.61, 13.8], [-9.56, 4.08, 15.59], [-2.36, -3.34, 15.72], [-4.71, -6.69, 15.72], [-2.28, -5.75, 15.84], [-3.47, -2.41, 17.64], [-1.16, -6.69, 17.76], [-8.3, 3.34, 17.76], [-8.36, 0.74, 17.89], [-2.42, -5.95, 19.69], [-4.71, -6.69, 19.81], [-2.36, -3.34, 19.81], [-9.41, 4.28, 19.93], [-8.22, 0.94, 21.73], [-5.91, -3.34, 21.86], [-1.16, -6.69, 21.86], [-3.61, -2.61, 21.98], [-9.52, 4.08, 23.76], [-2.3, -3.38, 23.85], [-4.75, -6.72, 23.9], [-2.29, -5.78, 24.02], [-3.47, -2.4, 25.69], [-1.22, -6.53, 26.08], [-8.14, 3.33, 25.84], [-8.32, 0.71, 26.09], [-2.43, -6.1, 28.09], [-4.52, -6.76, 27.37], [-1.92, -3.83, 27.16], [-9.36, 4.23, 27.95], [-4.71, -9.3, 7.46], [-4.44, 3.07, 8.18], [-11.33, -6.86, 8.16], [-4.55, 0.93, 7.29], [-8.23, -9.04, 9.5], [-3.79, 0.13, 9.4], [-3.51, -10.11, 9.6], [-1.37, 0.69, 9.73], [-4.82, 0.76, 11.5], [-7.11, -0.01, 11.61], [-7.07, -10.0, 11.62], [-4.62, -9.11, 11.76], [-3.44, -12.44, 13.55], [-8.3, 3.34, 13.67], [-3.55, 0.0, 13.67], [-6.0, 4.08, 13.8], [-4.78, -9.3, 15.59], [-4.75, 3.34, 15.72], [-7.1, 0.0, 15.72], [-4.67, 0.94, 15.84], [-8.19, -9.1, 17.64], [-3.55, 0.0, 17.76], [-3.52, -10.03, 17.76], [-1.26, 0.74, 17.89], [-4.81, 0.74, 19.69], [-7.1, 0.0, 19.81], [-4.75, 3.34, 19.81], [-4.63, -9.1, 19.93], [-3.44, -12.44, 21.73], [-8.3, 3.34, 21.86], [-3.55, 0.0, 21.86], [-6.0, 4.08, 21.98], [-4.77, -9.31, 23.78], [-7.08, -9.97, 23.96], [-7.12, -0.04, 23.88], [-4.72, 0.97, 23.98], [-8.1, -9.09, 25.99], [-3.68, 0.02, 25.89], [-3.54, -9.96, 26.01], [-1.39, 0.8, 25.97], [-4.5, 0.45, 28.05], [-6.61, -0.26, 27.38], [-4.74, 2.98, 28.08], [-4.82, -9.0, 28.06], [-7.1, -2.61, 7.46], [-9.15, -3.61, 8.18], [-4.23, -6.86, 8.16], [-9.26, -5.76, 7.29], [-10.62, -2.35, 9.5], [-8.51, -6.56, 9.4], [-5.9, -3.42, 9.6], [-6.08, -6.0, 9.73], [-9.53, -5.93, 11.5], [-0.01, -0.01, 11.61], [-9.46, -3.31, 11.62], [-7.02, -2.42, 11.76], [-5.83, -5.75, 13.55], [-3.52, -10.03, 13.67], [-8.26, -6.69, 13.67], [-10.72, -2.61, 13.8], [-7.17, -2.61, 15.59], [-9.46, -3.34, 15.72], [0.0, 0.0, 15.72], [-9.38, -5.75, 15.84], [-10.58, -2.41, 17.64], [-8.26, -6.69, 17.76], [-5.91, -3.34, 17.76], [-5.97, -5.95, 17.89], [-9.52, -5.95, 19.69], [0.0, 0.0, 19.81], [-9.46, -3.34, 19.81], [-7.02, -2.41, 19.93], [-5.83, -5.75, 21.73], [-3.52, -10.03, 21.86], [-8.26, -6.69, 21.86], [-10.72, -2.61, 21.98], [-7.24, -2.62, 23.72], [-9.56, -3.33, 24.0], [-2.33, -13.36, 23.9], [-9.4, -5.76, 24.05], [-10.6, -2.3, 25.92], [-8.55, -6.69, 26.13], [-5.89, -3.38, 25.81], [-6.17, -5.95, 25.96], [-9.64, -5.87, 28.08], [-9.26, 6.51, 27.34], [-9.34, -3.33, 28.02], [-6.86, -2.54, 28.03], [-7.81, 4.04, 48.6], [-9.57, 1.53, 48.71], [-9.57, 1.54, 45.76], [-7.81, 4.04, 45.71], [-7.81, 4.04, 42.78], [-9.57, 1.53, 42.78], [-9.57, 1.53, 39.83], [-7.81, 4.04, 39.83], [-7.81, 4.04, 36.87], [-9.57, 1.53, 36.87], [-9.55, 1.53, 33.89], [-7.81, 4.03, 33.91], [-7.9, 4.1, 30.98], [-9.52, 1.52, 30.96], [-2.45, -3.49, 48.6], [-4.22, -5.99, 48.71], [-4.22, -5.99, 45.76], [-2.46, -3.49, 45.71], [-2.45, -3.48, 42.78], [-4.22, -5.99, 42.78], [-4.22, -5.99, 39.83], [-2.45, -3.48, 39.83], [-2.45, -3.48, 36.87], [-4.22, -5.99, 36.87], [-4.24, -5.98, 33.95], [-2.44, -3.49, 33.96], [-2.45, -3.52, 31.1], [-4.27, -5.94, 31.06], [-3.06, 0.7, 48.6], [-4.83, -1.81, 48.71], [-4.83, -1.81, 45.76], [-3.06, 0.7, 45.71], [-3.06, 0.7, 42.78], [-4.83, -1.81, 42.78], [-4.83, -1.81, 39.83], [-3.06, 0.7, 39.83], [-3.06, 0.7, 36.87], [-4.83, -1.81, 36.87], [-4.83, -1.81, 33.91], [-3.1, 0.71, 33.89], [-3.08, 0.67, 30.93], [-4.81, -1.84, 31.02], [-7.2, -0.14, 48.6], [-8.97, -2.65, 48.71], [-8.97, -2.65, 45.76], [-7.2, -0.14, 45.71], [-7.2, -0.14, 42.78], [-8.97, -2.65, 42.78], [-8.97, -2.65, 39.83], [-7.2, -0.14, 39.83], [-7.2, -0.14, 36.87], [-8.97, -2.65, 36.87], [-9.0, -2.66, 33.93], [-7.19, -0.14, 33.83], [-7.15, -0.14, 30.86], [-9.14, -2.66, 30.7], [-1.85, -7.67, 48.6], [-3.62, -10.17, 48.71], [-3.61, -10.17, 45.76], [-1.85, -7.67, 45.71], [-1.85, -7.66, 42.78], [-3.62, -10.17, 42.78], [-3.62, -10.17, 39.83], [-1.85, -7.66, 39.83], [-1.85, -7.66, 36.87], [-3.62, -10.17, 36.87], [-3.6, -10.2, 33.92], [-1.84, -7.66, 33.9], [-1.93, -7.58, 30.98], [-3.55, -10.25, 31.07], [-6.6, -4.32, 48.6], [-8.36, -6.83, 48.71], [-8.36, -6.83, 45.76], [-6.6, -4.32, 45.71], [-6.6, -4.32, 42.78], [-8.36, -6.83, 42.78], [-8.36, -6.83, 39.83], [-6.6, -4.32, 39.83], [-6.6, -4.32, 36.87], [-8.36, -6.83, 36.87], [-8.34, -6.84, 33.94], [-6.63, -4.28, 33.9], [-6.6, -4.31, 30.96], [-8.27, -6.88, 31.09], [-10.74, -5.16, 48.6], [-0.69, -0.98, 48.71], [-0.69, -0.97, 45.76], [-10.74, -5.16, 45.71], [-10.74, -5.15, 42.78], [-0.69, -0.97, 42.78], [-0.69, -0.97, 39.83], [-10.74, -5.15, 39.83], [-10.74, -5.15, 36.87], [-0.69, -0.97, 36.87], [-0.7, -0.96, 33.93], [-10.71, -5.16, 33.93], [-10.75, -5.32, 30.97], [-0.76, -0.98, 31.01], [-5.99, -8.5, 48.6], [-5.43, 2.37, 48.71], [-5.43, 2.37, 45.76], [-5.99, -8.5, 45.71], [-5.99, -8.5, 42.78], [-5.43, 2.37, 42.78], [-5.43, 2.37, 39.83], [-5.99, -8.5, 39.83], [-5.99, -8.5, 36.87], [-5.43, 2.37, 36.87], [-5.43, 2.41, 33.94], [-5.97, -8.52, 33.97], [-5.85, -8.42, 31.08], [-5.43, 2.6, 30.73]], "largest_force_eV_per_A": 0.033}, "notes_on_the_results": {"warnings": ["r²SCAN all but closes CuInSe₂'s gap, so its edges are less sure."]}, "run_times": ["structure search with the learned potential PET-MAD and D3 (244 atoms): 429 s on 16 vCPUs (AMD EPYC).", "r²SCAN+rVV10 potentials and edges of a bulk crystal in our DFT code, 2 runs (2 to 8 atoms): 9 to 10 s each on 16 vCPUs (AMD EPYC).", "HSE06 band edges of a bulk crystal in our DFT code, 2 runs (2 to 8 atoms): 5 to 13 s each on 16 vCPUs (AMD EPYC).", "r²SCAN+rVV10 relaxation of a slab in our DFT code, 3 runs (112 to 244 atoms): 121 to 2,615 s each on 16 vCPUs (Intel Xeon).", "r²SCAN+rVV10 single point of a slab in our DFT code, 3 runs (112 to 244 atoms): 145 to 1,063 s each on 16 vCPUs (Intel Xeon)."]}